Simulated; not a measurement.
{"series": "Thermal ALD on Al₃Sc(111) with Al(CH3)2Cl and then H2", "what_changes": "the metal's precursor", "about": "These values are gathered from the members' own records, and the series may have further members that aren't given here. A pair of members is compared in the methods that have both. The methods disagree on it if two put it in opposite orders, each by more than any stated margin, and it's otherwise too close to tell if one is within that margin. Signs are counted likewise. A percentage is null where the mean size is within the margin. Agreement between methods doesn't show that they're right.", "quantities": [{"quantity": "the lowest temperature at which the precursor by itself goes on depositing its metal, or a carbide, nitride, oxide or phosphide of it, in K", "methods_and_checks": ["Our own mean-field simulations of thermal ALD on one face of the film, every 25 °C from 50 to 650 °C, with rate constants from plane-wave DFT: rev-vdW-DF2's structures and vibrations, and each functional's single points. Doses are 10 Pa of the precursor for 2 s and 100 Pa of each co-reactant for 10 s. optB88-vdW is close kin to rev-vdW-DF2, and RPBE has no dispersion, which can give a molecule a false barrier to landing. The model has only the film's own surface and buries free carbon only where a quantity says so, so it can miss the decomposition that ends a real window. It assumes that by-products never return, so that an uphill cycle can run, that a dose of Si or B limits itself, and that just one layer of a compound film can react in a cycle, and mixes freely. It also assumes that H and a co-reactant's own species don't crowd the precursor's, though in DFT's layers they do. Many windows rest on that, so a note gives rev-vdW-DF2's value with shared crowding where it differs. Each cycle has its own list of steps, whose choice can change a carbon-bearing precursor's growth hundreds of times, and decide whether there is any. A full layer can jam, since a step's products need their whole size in it, which can give a false lack of growth. Growth can be very sensitive to those sizes: making one residue 7% smaller cut one cycle's a hundredfold, and giving fragments that differ only in H their own sizes, in place of one, moved some onsets by over 200 K, in several functionals alike. Growth counts as the film's where it's near its composition, the precursor doesn't go on depositing with its residues, and no one foreign solid stays favoured, with over one atom a nm² of its foreign elements on the face, through all the doses (in unlimited growth, the precursor's) of the last cycle, or of most of the last ones where they swing. One usually is after some dose, so a real film may be impure. Growth doesn't count as self-limited where a longer dose of the precursor, or of a co-reactant with Al or Zn, was found to raise the deposit steeply, to several layers. All four functionals put every checked deposition from a halide, a carbonyl or RuO4 too far uphill, by about half of its enthalpy's mean size, so a lack of growth, or etching, may be false even where they agree. This model missed our pass mark against published processes (70% of each outcome right, and temperatures within 50 K, better than guessing their median and 75% in order). So did an earlier version, whose cases guided its changes. It ran at its own doses, on flat faces, and is fitted to no case, but wasn't built blind to any. Growth counted, self-limited or not, at any temperature that the paper tried, unless one foreign solid stayed favoured. The figures are rev-vdW-DF2's. Its new cases are too few for a pass. Of 6 processes that grew the metal, it grew it in 3, but all of those are just old cases with one more dose. In 6 that grew an oxide or a nitride, it grew no metal, but nothing else either. For 7 precursors, its temperatures of decomposition were a mean 219 K from the published ones (42% of the absolute temperature; +162 K with its sign), or 120 K (23%; +40 K) if their carbon can become graphite, against 85 K for guessing their median. Many of the published ones are only upper bounds, and one is disputed. On the old cases, which are no test of the changes, it grew the metal in 19 of the 24 that did (RPBE in 4, and rev-vdW-DF2 in 2 if every adsorbate crowds every other), and wrongly in 3 of the 11 that didn't. It was off by 78 K (16%; +58 K) in 18 lowest reported temperatures of growth, against 47 K for guessing, and by 267 K (50%; +255 K) in 8 of decomposition, or 126 K (24%; +37 K) with graphite, against 86 K. Temperatures outside 50 to 650 °C count as those ends, and without graphite 9 of the 15 precursors didn't decompose below 650 °C. Most of the processes that grew the metal burn the ligands of Ru, Rh or Ir, and none confirms the model's growth from a chloride, or of a silicide or an aluminide. The model also missed our pass mark on published processes for Co, Cu, Ni, Pt, W and four nitrides, with no silicide or aluminide among them. They were listed beforehand, but the model was then changed after runs on closely related cycles, and a few weren't calculated. In rev-vdW-DF2 it grew the metal in 13 of 15 that did (7 if every adsorbate crowds every other, and 4 in RPBE), though two of those were only a Cu precursor's own decomposition. The count stayed at 13 until more of nitrogen's steps were added, which made it 14, but that came after these results had been seen, so the gain is no test. It grew the metal in just 2 of 12 more that had been set aside as poorer tests. It grew a conducting nitride in 2 of 10 that did, and only from 450 °C. Of 28 that gave an oxide, another nitride or nothing, it wrongly grew the conductor in 11 (4 with that crowding), and nothing in 14. With O₂ or O₃ as the only co-reactant, all 12 processes of Co, Cu, Ni and W really gave oxides, but it gave the metal in 7. It was off by a mean 122 K (23% of the absolute temperature; +89 K with its sign) in 11 lowest reported temperatures of growth, most of all on the nitrides, against 79 K for guessing their median. In 11 temperatures of decomposition, many only bounds and none on Cu or Ni, it was off by 264 K (51%; +264 K), or 135 K (26%; +84 K) with graphite, against 66 K. Those figures count as 650 °C the 2 that didn't grow below that, and the 7 that didn't decompose (1 with graphite)."], "members": [{"member": "Sc(Me-amd)3", "note": "No temperature can be given in rev-vdW-DF2, r²SCAN+rVV10, optB88-vdW and RPBE. As the precursor lands, a ligand already lets go of much of its hold on the metal, so its binding includes that, and its first barriers aren't those of the whole molecule. Whether a search finds such a form is partly chance, and can make similar precursors' binding differ by over 2 eV. The precursor's carbon has no sink in the model's main runs, so any that stays shuts the face, and limits the growth by assumption. A lack of deposition by the precursor alone, or a window's upper end, is therefore no sign that it's stable. In the other limit, if its carbon can also become graphite with no barrier, which may be too easy, the precursor alone first goes on depositing at 625 °C in rev-vdW-DF2. Only bare C atoms and chains become graphite, so any other fragments can jam the face, and delay that by over 100 K. Near or below the simulated amounts of N*, DFT's layers rebuild the face or react, so their saturation is unsure, and a real face may go on reacting."}, {"member": "Sc(Me-amd)Cp2", "note": "No temperature can be given in rev-vdW-DF2, r²SCAN+rVV10, optB88-vdW and RPBE. The precursor's carbon has no sink in the model's main runs, so any that stays shuts the face, and limits the growth by assumption. A lack of deposition by the precursor alone, or a window's upper end, is therefore no sign that it's stable. In the other limit, if its carbon can also become graphite with no barrier, which may be too easy, the precursor alone first goes on depositing at 575 °C in rev-vdW-DF2. Only bare C atoms and chains become graphite, so any other fragments can jam the face, and delay that by over 100 K. Near or below the simulated amounts of N*, DFT's layers rebuild the face or react, so their saturation is unsure, and a real face may go on reacting."}, {"member": "Sc(MeCp)3", "note": "No temperature can be given in rev-vdW-DF2, r²SCAN+rVV10 and RPBE. With shared crowding, 673 K. Any metal from the precursor by itself grows at this compound face's rates, though it would soon cover the face, so such growth may be false. As the precursor lands, a ligand already lets go of much of its hold on the metal, so its binding includes that, and its first barriers aren't those of the whole molecule. Whether a search finds such a form is partly chance, and can make similar precursors' binding differ by over 2 eV. The precursor's carbon has no sink in the model's main runs, so any that stays shuts the face, and limits the growth by assumption. A lack of deposition by the precursor alone, or a window's upper end, is therefore no sign that it's stable. In the other limit, if its carbon can also become graphite with no barrier, which may be too easy, the precursor alone first goes on depositing at 375 °C in rev-vdW-DF2. Only bare C atoms and chains become graphite, so any other fragments can jam the face, and delay that by over 100 K.", "optB88-vdW": 698.0}, {"member": "Sc(N(CH3)2)3", "note": "No temperature can be given in rev-vdW-DF2, r²SCAN+rVV10 and optB88-vdW. With shared crowding, 823 K. Any metal from the precursor by itself grows at this compound face's rates, though it would soon cover the face, so such growth may be false. The precursor's carbon has no sink in the model's main runs, so any that stays shuts the face, and limits the growth by assumption. A lack of deposition by the precursor alone, or a window's upper end, is therefore no sign that it's stable. In the other limit, if its carbon can also become graphite with no barrier, which may be too easy, the precursor alone first goes on depositing at 550 °C in rev-vdW-DF2. Only bare C atoms and chains become graphite, so any other fragments can jam the face, and delay that by over 100 K. Near or below the simulated amounts of N*, DFT's layers rebuild the face or react, so their saturation is unsure, and a real face may go on reacting.", "RPBE": 473.0}, {"member": "Sc(acac)3", "note": "No temperature can be given in rev-vdW-DF2, r²SCAN+rVV10, optB88-vdW and RPBE. The precursor's carbon has no sink in the model's main runs, so any that stays shuts the face, and limits the growth by assumption. A lack of deposition by the precursor alone, or a window's upper end, is therefore no sign that it's stable. In the other limit, if its carbon can also become graphite with no barrier, which may be too easy, the precursor alone still stops up to 650 °C in rev-vdW-DF2. Other residues, or fragments that don't reach bare C, can still shut the face, so that is no sign of stability either. Near or below the simulated amounts of O*, DFT's layers rebuild the face or react, so their saturation is unsure, and a real face may go on reacting."}, {"member": "ScBr3", "note": "None up to 923 K in rev-vdW-DF2, r²SCAN+rVV10, optB88-vdW and RPBE. In rev-vdW-DF2 ScBr3's dose is over 10,000 times its vapour pressure at 50 to 325 °C, so it would probably just condense there. The model doesn't let it, so any growth there may be false."}, {"member": "ScCl3", "note": "None up to 923 K in rev-vdW-DF2, r²SCAN+rVV10, optB88-vdW and RPBE. In rev-vdW-DF2 ScCl3's dose is over 10,000 times its vapour pressure at 50 to 350 °C, so it would probably just condense there. The model doesn't let it, so any growth there may be false."}, {"member": "ScCp2Cl", "note": "No temperature can be given in rev-vdW-DF2, r²SCAN+rVV10, optB88-vdW and RPBE. The precursor's carbon has no sink in the model's main runs, so any that stays shuts the face, and limits the growth by assumption. A lack of deposition by the precursor alone, or a window's upper end, is therefore no sign that it's stable. In the other limit, if its carbon can also become graphite with no barrier, which may be too easy, the precursor alone first goes on depositing at 350 °C in rev-vdW-DF2. Only bare C atoms and chains become graphite, so any other fragments can jam the face, and delay that by over 100 K. Near or below the simulated amounts of C*, DFT's layers rebuild the face or react, so their saturation is unsure, and a real face may go on reacting."}, {"member": "ScCp3", "note": "No temperature can be given in rev-vdW-DF2, r²SCAN+rVV10, optB88-vdW and RPBE. As the precursor lands, a ligand already lets go of much of its hold on the metal, so its binding includes that, and its first barriers aren't those of the whole molecule. Whether a search finds such a form is partly chance, and can make similar precursors' binding differ by over 2 eV. The precursor's carbon has no sink in the model's main runs, so any that stays shuts the face, and limits the growth by assumption. A lack of deposition by the precursor alone, or a window's upper end, is therefore no sign that it's stable. In the other limit, if its carbon can also become graphite with no barrier, which may be too easy, the precursor alone first goes on depositing at 350 °C in rev-vdW-DF2. Only bare C atoms and chains become graphite, so any other fragments can jam the face, and delay that by over 100 K. Near or below the simulated amounts of C*, DFT's layers rebuild the face or react, so their saturation is unsure, and a real face may go on reacting."}, {"member": "ScI3", "note": "None up to 923 K in rev-vdW-DF2, r²SCAN+rVV10, optB88-vdW and RPBE. In rev-vdW-DF2 ScI3's dose is over 10,000 times its vapour pressure at 50 to 325 °C, so it would probably just condense there. The model doesn't let it, so any growth there may be false."}]}, {"quantity": "the lowest temperature at which one dose of the precursor by itself leaves a C atom a nm² in broken ligands, in K", "methods_and_checks": ["Our own mean-field simulations of thermal ALD on one face of the film, every 25 °C from 50 to 650 °C, with rate constants from plane-wave DFT: rev-vdW-DF2's structures and vibrations, and each functional's single points. Doses are 10 Pa of the precursor for 2 s and 100 Pa of each co-reactant for 10 s. optB88-vdW is close kin to rev-vdW-DF2, and RPBE has no dispersion, which can give a molecule a false barrier to landing. The model has only the film's own surface and buries free carbon only where a quantity says so, so it can miss the decomposition that ends a real window. It assumes that by-products never return, so that an uphill cycle can run, that a dose of Si or B limits itself, and that just one layer of a compound film can react in a cycle, and mixes freely. It also assumes that H and a co-reactant's own species don't crowd the precursor's, though in DFT's layers they do. Many windows rest on that, so a note gives rev-vdW-DF2's value with shared crowding where it differs. Each cycle has its own list of steps, whose choice can change a carbon-bearing precursor's growth hundreds of times, and decide whether there is any. A full layer can jam, since a step's products need their whole size in it, which can give a false lack of growth. Growth can be very sensitive to those sizes: making one residue 7% smaller cut one cycle's a hundredfold, and giving fragments that differ only in H their own sizes, in place of one, moved some onsets by over 200 K, in several functionals alike. Growth counts as the film's where it's near its composition, the precursor doesn't go on depositing with its residues, and no one foreign solid stays favoured, with over one atom a nm² of its foreign elements on the face, through all the doses (in unlimited growth, the precursor's) of the last cycle, or of most of the last ones where they swing. One usually is after some dose, so a real film may be impure. Growth doesn't count as self-limited where a longer dose of the precursor, or of a co-reactant with Al or Zn, was found to raise the deposit steeply, to several layers. All four functionals put every checked deposition from a halide, a carbonyl or RuO4 too far uphill, by about half of its enthalpy's mean size, so a lack of growth, or etching, may be false even where they agree. This model missed our pass mark against published processes (70% of each outcome right, and temperatures within 50 K, better than guessing their median and 75% in order). So did an earlier version, whose cases guided its changes. It ran at its own doses, on flat faces, and is fitted to no case, but wasn't built blind to any. Growth counted, self-limited or not, at any temperature that the paper tried, unless one foreign solid stayed favoured. The figures are rev-vdW-DF2's. Its new cases are too few for a pass. Of 6 processes that grew the metal, it grew it in 3, but all of those are just old cases with one more dose. In 6 that grew an oxide or a nitride, it grew no metal, but nothing else either. For 7 precursors, its temperatures of decomposition were a mean 219 K from the published ones (42% of the absolute temperature; +162 K with its sign), or 120 K (23%; +40 K) if their carbon can become graphite, against 85 K for guessing their median. Many of the published ones are only upper bounds, and one is disputed. On the old cases, which are no test of the changes, it grew the metal in 19 of the 24 that did (RPBE in 4, and rev-vdW-DF2 in 2 if every adsorbate crowds every other), and wrongly in 3 of the 11 that didn't. It was off by 78 K (16%; +58 K) in 18 lowest reported temperatures of growth, against 47 K for guessing, and by 267 K (50%; +255 K) in 8 of decomposition, or 126 K (24%; +37 K) with graphite, against 86 K. Temperatures outside 50 to 650 °C count as those ends, and without graphite 9 of the 15 precursors didn't decompose below 650 °C. Most of the processes that grew the metal burn the ligands of Ru, Rh or Ir, and none confirms the model's growth from a chloride, or of a silicide or an aluminide. The model also missed our pass mark on published processes for Co, Cu, Ni, Pt, W and four nitrides, with no silicide or aluminide among them. They were listed beforehand, but the model was then changed after runs on closely related cycles, and a few weren't calculated. In rev-vdW-DF2 it grew the metal in 13 of 15 that did (7 if every adsorbate crowds every other, and 4 in RPBE), though two of those were only a Cu precursor's own decomposition. The count stayed at 13 until more of nitrogen's steps were added, which made it 14, but that came after these results had been seen, so the gain is no test. It grew the metal in just 2 of 12 more that had been set aside as poorer tests. It grew a conducting nitride in 2 of 10 that did, and only from 450 °C. Of 28 that gave an oxide, another nitride or nothing, it wrongly grew the conductor in 11 (4 with that crowding), and nothing in 14. With O₂ or O₃ as the only co-reactant, all 12 processes of Co, Cu, Ni and W really gave oxides, but it gave the metal in 7. It was off by a mean 122 K (23% of the absolute temperature; +89 K with its sign) in 11 lowest reported temperatures of growth, most of all on the nitrides, against 79 K for guessing their median. In 11 temperatures of decomposition, many only bounds and none on Cu or Ni, it was off by 264 K (51%; +264 K), or 135 K (26%; +84 K) with graphite, against 66 K. Those figures count as 650 °C the 2 that didn't grow below that, and the 7 that didn't decompose (1 with graphite)."], "members": [{"member": "Sc(Me-amd)3", "note": "None up to 923 K in RPBE. Perhaps lower in rev-vdW-DF2, r²SCAN+rVV10 and optB88-vdW. As the precursor lands, a ligand already lets go of much of its hold on the metal, so its binding includes that, and its first barriers aren't those of the whole molecule. Whether a search finds such a form is partly chance, and can make similar precursors' binding differ by over 2 eV. The precursor's carbon has no sink in the model's main runs, so any that stays shuts the face, and limits the growth by assumption. A lack of deposition by the precursor alone, or a window's upper end, is therefore no sign that it's stable. In the other limit, if its carbon can also become graphite with no barrier, which may be too easy, the precursor alone first goes on depositing at 625 °C in rev-vdW-DF2. Only bare C atoms and chains become graphite, so any other fragments can jam the face, and delay that by over 100 K. Near or below the simulated amounts of N*, DFT's layers rebuild the face or react, so their saturation is unsure, and a real face may go on reacting.", "rev-vdW-DF2": 323.0, "r²SCAN+rVV10": 323.0, "optB88-vdW": 323.0}, {"member": "Sc(Me-amd)Cp2", "note": "None up to 923 K in RPBE. Perhaps lower in rev-vdW-DF2, r²SCAN+rVV10 and optB88-vdW. The precursor's carbon has no sink in the model's main runs, so any that stays shuts the face, and limits the growth by assumption. A lack of deposition by the precursor alone, or a window's upper end, is therefore no sign that it's stable. In the other limit, if its carbon can also become graphite with no barrier, which may be too easy, the precursor alone first goes on depositing at 575 °C in rev-vdW-DF2. Only bare C atoms and chains become graphite, so any other fragments can jam the face, and delay that by over 100 K. Near or below the simulated amounts of N*, DFT's layers rebuild the face or react, so their saturation is unsure, and a real face may go on reacting.", "rev-vdW-DF2": 323.0, "r²SCAN+rVV10": 323.0, "optB88-vdW": 323.0}, {"member": "Sc(MeCp)3", "note": "None up to 923 K in RPBE. Any metal from the precursor by itself grows at this compound face's rates, though it would soon cover the face, so such growth may be false. As the precursor lands, a ligand already lets go of much of its hold on the metal, so its binding includes that, and its first barriers aren't those of the whole molecule. Whether a search finds such a form is partly chance, and can make similar precursors' binding differ by over 2 eV. The precursor's carbon has no sink in the model's main runs, so any that stays shuts the face, and limits the growth by assumption. A lack of deposition by the precursor alone, or a window's upper end, is therefore no sign that it's stable. In the other limit, if its carbon can also become graphite with no barrier, which may be too easy, the precursor alone first goes on depositing at 375 °C in rev-vdW-DF2. Only bare C atoms and chains become graphite, so any other fragments can jam the face, and delay that by over 100 K.", "rev-vdW-DF2": 373.0, "r²SCAN+rVV10": 373.0, "optB88-vdW": 373.0}, {"member": "Sc(N(CH3)2)3", "note": "None up to 923 K in RPBE. Perhaps lower in rev-vdW-DF2, r²SCAN+rVV10 and optB88-vdW. Any metal from the precursor by itself grows at this compound face's rates, though it would soon cover the face, so such growth may be false. The precursor's carbon has no sink in the model's main runs, so any that stays shuts the face, and limits the growth by assumption. A lack of deposition by the precursor alone, or a window's upper end, is therefore no sign that it's stable. In the other limit, if its carbon can also become graphite with no barrier, which may be too easy, the precursor alone first goes on depositing at 550 °C in rev-vdW-DF2. Only bare C atoms and chains become graphite, so any other fragments can jam the face, and delay that by over 100 K. Near or below the simulated amounts of N*, DFT's layers rebuild the face or react, so their saturation is unsure, and a real face may go on reacting.", "rev-vdW-DF2": 323.0, "r²SCAN+rVV10": 323.0, "optB88-vdW": 323.0}, {"member": "Sc(acac)3", "note": "None up to 923 K in RPBE. Perhaps lower in rev-vdW-DF2, r²SCAN+rVV10 and optB88-vdW. The precursor's carbon has no sink in the model's main runs, so any that stays shuts the face, and limits the growth by assumption. A lack of deposition by the precursor alone, or a window's upper end, is therefore no sign that it's stable. In the other limit, if its carbon can also become graphite with no barrier, which may be too easy, the precursor alone still stops up to 650 °C in rev-vdW-DF2. Other residues, or fragments that don't reach bare C, can still shut the face, so that is no sign of stability either. Near or below the simulated amounts of O*, DFT's layers rebuild the face or react, so their saturation is unsure, and a real face may go on reacting.", "rev-vdW-DF2": 323.0, "r²SCAN+rVV10": 323.0, "optB88-vdW": 323.0}, {"member": "ScCp2Cl", "note": "None up to 923 K in RPBE. Perhaps lower in rev-vdW-DF2 and r²SCAN+rVV10. The precursor's carbon has no sink in the model's main runs, so any that stays shuts the face, and limits the growth by assumption. A lack of deposition by the precursor alone, or a window's upper end, is therefore no sign that it's stable. In the other limit, if its carbon can also become graphite with no barrier, which may be too easy, the precursor alone first goes on depositing at 350 °C in rev-vdW-DF2. Only bare C atoms and chains become graphite, so any other fragments can jam the face, and delay that by over 100 K. Near or below the simulated amounts of C*, DFT's layers rebuild the face or react, so their saturation is unsure, and a real face may go on reacting.", "rev-vdW-DF2": 323.0, "r²SCAN+rVV10": 323.0, "optB88-vdW": 348.0}, {"member": "ScCp3", "note": "None up to 923 K in RPBE. Perhaps lower in rev-vdW-DF2, r²SCAN+rVV10 and optB88-vdW. As the precursor lands, a ligand already lets go of much of its hold on the metal, so its binding includes that, and its first barriers aren't those of the whole molecule. Whether a search finds such a form is partly chance, and can make similar precursors' binding differ by over 2 eV. The precursor's carbon has no sink in the model's main runs, so any that stays shuts the face, and limits the growth by assumption. A lack of deposition by the precursor alone, or a window's upper end, is therefore no sign that it's stable. In the other limit, if its carbon can also become graphite with no barrier, which may be too easy, the precursor alone first goes on depositing at 350 °C in rev-vdW-DF2. Only bare C atoms and chains become graphite, so any other fragments can jam the face, and delay that by over 100 K. Near or below the simulated amounts of C*, DFT's layers rebuild the face or react, so their saturation is unsure, and a real face may go on reacting.", "rev-vdW-DF2": 323.0, "r²SCAN+rVV10": 323.0, "optB88-vdW": 323.0}], "agreement": {"margin": 25.0, "all methods": {"on_each_member's_sign": {"agree": 7, "disagree": 0}, "on_each_pair's_order": {"agree": 5, "disagree": 0, "too_close_to_tell": 16}}, "r²SCAN+rVV10 against rev-vdW-DF2": {"on_each_member's_sign": {"agree": 7, "disagree": 0}, "on_each_pair's_order": {"agree": 6, "disagree": 0, "too_close_to_tell": 15}, "mean_difference": 0.0, "mean_absolute_difference_as_percent_of_the_mean_size": 0.0, "mean_absolute_difference_in_changes_between_members_as_percent_of_their_mean_size": null}, "optB88-vdW against rev-vdW-DF2": {"on_each_member's_sign": {"agree": 7, "disagree": 0}, "on_each_pair's_order": {"agree": 5, "disagree": 0, "too_close_to_tell": 16}, "mean_difference": 3.57, "mean_absolute_difference_as_percent_of_the_mean_size": 1.1, "mean_absolute_difference_in_changes_between_members_as_percent_of_their_mean_size": null}}}, {"quantity": "the lowest temperature at which the precursor by itself goes on depositing if its carbon can also become graphite with no barrier, in K", "methods_and_checks": ["Our own mean-field simulations of thermal ALD on one face of the film, every 25 °C from 50 to 650 °C, with rate constants from plane-wave DFT: rev-vdW-DF2's structures and vibrations, and each functional's single points. Doses are 10 Pa of the precursor for 2 s and 100 Pa of each co-reactant for 10 s. optB88-vdW is close kin to rev-vdW-DF2, and RPBE has no dispersion, which can give a molecule a false barrier to landing. The model has only the film's own surface and buries free carbon only where a quantity says so, so it can miss the decomposition that ends a real window. It assumes that by-products never return, so that an uphill cycle can run, that a dose of Si or B limits itself, and that just one layer of a compound film can react in a cycle, and mixes freely. It also assumes that H and a co-reactant's own species don't crowd the precursor's, though in DFT's layers they do. Many windows rest on that, so a note gives rev-vdW-DF2's value with shared crowding where it differs. Each cycle has its own list of steps, whose choice can change a carbon-bearing precursor's growth hundreds of times, and decide whether there is any. A full layer can jam, since a step's products need their whole size in it, which can give a false lack of growth. Growth can be very sensitive to those sizes: making one residue 7% smaller cut one cycle's a hundredfold, and giving fragments that differ only in H their own sizes, in place of one, moved some onsets by over 200 K, in several functionals alike. Growth counts as the film's where it's near its composition, the precursor doesn't go on depositing with its residues, and no one foreign solid stays favoured, with over one atom a nm² of its foreign elements on the face, through all the doses (in unlimited growth, the precursor's) of the last cycle, or of most of the last ones where they swing. One usually is after some dose, so a real film may be impure. Growth doesn't count as self-limited where a longer dose of the precursor, or of a co-reactant with Al or Zn, was found to raise the deposit steeply, to several layers. All four functionals put every checked deposition from a halide, a carbonyl or RuO4 too far uphill, by about half of its enthalpy's mean size, so a lack of growth, or etching, may be false even where they agree. This model missed our pass mark against published processes (70% of each outcome right, and temperatures within 50 K, better than guessing their median and 75% in order). So did an earlier version, whose cases guided its changes. It ran at its own doses, on flat faces, and is fitted to no case, but wasn't built blind to any. Growth counted, self-limited or not, at any temperature that the paper tried, unless one foreign solid stayed favoured. The figures are rev-vdW-DF2's. Its new cases are too few for a pass. Of 6 processes that grew the metal, it grew it in 3, but all of those are just old cases with one more dose. In 6 that grew an oxide or a nitride, it grew no metal, but nothing else either. For 7 precursors, its temperatures of decomposition were a mean 219 K from the published ones (42% of the absolute temperature; +162 K with its sign), or 120 K (23%; +40 K) if their carbon can become graphite, against 85 K for guessing their median. Many of the published ones are only upper bounds, and one is disputed. On the old cases, which are no test of the changes, it grew the metal in 19 of the 24 that did (RPBE in 4, and rev-vdW-DF2 in 2 if every adsorbate crowds every other), and wrongly in 3 of the 11 that didn't. It was off by 78 K (16%; +58 K) in 18 lowest reported temperatures of growth, against 47 K for guessing, and by 267 K (50%; +255 K) in 8 of decomposition, or 126 K (24%; +37 K) with graphite, against 86 K. Temperatures outside 50 to 650 °C count as those ends, and without graphite 9 of the 15 precursors didn't decompose below 650 °C. Most of the processes that grew the metal burn the ligands of Ru, Rh or Ir, and none confirms the model's growth from a chloride, or of a silicide or an aluminide. The model also missed our pass mark on published processes for Co, Cu, Ni, Pt, W and four nitrides, with no silicide or aluminide among them. They were listed beforehand, but the model was then changed after runs on closely related cycles, and a few weren't calculated. In rev-vdW-DF2 it grew the metal in 13 of 15 that did (7 if every adsorbate crowds every other, and 4 in RPBE), though two of those were only a Cu precursor's own decomposition. The count stayed at 13 until more of nitrogen's steps were added, which made it 14, but that came after these results had been seen, so the gain is no test. It grew the metal in just 2 of 12 more that had been set aside as poorer tests. It grew a conducting nitride in 2 of 10 that did, and only from 450 °C. Of 28 that gave an oxide, another nitride or nothing, it wrongly grew the conductor in 11 (4 with that crowding), and nothing in 14. With O₂ or O₃ as the only co-reactant, all 12 processes of Co, Cu, Ni and W really gave oxides, but it gave the metal in 7. It was off by a mean 122 K (23% of the absolute temperature; +89 K with its sign) in 11 lowest reported temperatures of growth, most of all on the nitrides, against 79 K for guessing their median. In 11 temperatures of decomposition, many only bounds and none on Cu or Ni, it was off by 264 K (51%; +264 K), or 135 K (26%; +84 K) with graphite, against 66 K. Those figures count as 650 °C the 2 that didn't grow below that, and the 7 that didn't decompose (1 with graphite)."], "members": [{"member": "Sc(Me-amd)3", "note": "No temperature can be given in r²SCAN+rVV10, optB88-vdW and RPBE. With shared crowding, 923 K. As the precursor lands, a ligand already lets go of much of its hold on the metal, so its binding includes that, and its first barriers aren't those of the whole molecule. Whether a search finds such a form is partly chance, and can make similar precursors' binding differ by over 2 eV. The precursor's carbon has no sink in the model's main runs, so any that stays shuts the face, and limits the growth by assumption. A lack of deposition by the precursor alone, or a window's upper end, is therefore no sign that it's stable. In the other limit, if its carbon can also become graphite with no barrier, which may be too easy, the precursor alone first goes on depositing at 625 °C in rev-vdW-DF2. Only bare C atoms and chains become graphite, so any other fragments can jam the face, and delay that by over 100 K. Near or below the simulated amounts of N*, DFT's layers rebuild the face or react, so their saturation is unsure, and a real face may go on reacting.", "rev-vdW-DF2": 898.0}, {"member": "Sc(Me-amd)Cp2", "note": "No temperature can be given in r²SCAN+rVV10 and RPBE. The precursor's carbon has no sink in the model's main runs, so any that stays shuts the face, and limits the growth by assumption. A lack of deposition by the precursor alone, or a window's upper end, is therefore no sign that it's stable. In the other limit, if its carbon can also become graphite with no barrier, which may be too easy, the precursor alone first goes on depositing at 575 °C in rev-vdW-DF2. Only bare C atoms and chains become graphite, so any other fragments can jam the face, and delay that by over 100 K. Near or below the simulated amounts of N*, DFT's layers rebuild the face or react, so their saturation is unsure, and a real face may go on reacting.", "rev-vdW-DF2": 848.0, "optB88-vdW": 923.0}, {"member": "Sc(MeCp)3", "note": "No temperature can be given in RPBE. Any metal from the precursor by itself grows at this compound face's rates, though it would soon cover the face, so such growth may be false. As the precursor lands, a ligand already lets go of much of its hold on the metal, so its binding includes that, and its first barriers aren't those of the whole molecule. Whether a search finds such a form is partly chance, and can make similar precursors' binding differ by over 2 eV. The precursor's carbon has no sink in the model's main runs, so any that stays shuts the face, and limits the growth by assumption. A lack of deposition by the precursor alone, or a window's upper end, is therefore no sign that it's stable. In the other limit, if its carbon can also become graphite with no barrier, which may be too easy, the precursor alone first goes on depositing at 375 °C in rev-vdW-DF2. Only bare C atoms and chains become graphite, so any other fragments can jam the face, and delay that by over 100 K.", "rev-vdW-DF2": 648.0, "r²SCAN+rVV10": 773.0, "optB88-vdW": 648.0}, {"member": "Sc(N(CH3)2)3", "note": "With shared crowding, 773 K. Any metal from the precursor by itself grows at this compound face's rates, though it would soon cover the face, so such growth may be false. The precursor's carbon has no sink in the model's main runs, so any that stays shuts the face, and limits the growth by assumption. A lack of deposition by the precursor alone, or a window's upper end, is therefore no sign that it's stable. In the other limit, if its carbon can also become graphite with no barrier, which may be too easy, the precursor alone first goes on depositing at 550 °C in rev-vdW-DF2. Only bare C atoms and chains become graphite, so any other fragments can jam the face, and delay that by over 100 K. Near or below the simulated amounts of N*, DFT's layers rebuild the face or react, so their saturation is unsure, and a real face may go on reacting.", "rev-vdW-DF2": 823.0, "r²SCAN+rVV10": 923.0, "optB88-vdW": 873.0, "RPBE": 448.0}, {"member": "Sc(acac)3", "note": "No temperature can be given in rev-vdW-DF2, r²SCAN+rVV10, optB88-vdW and RPBE. The precursor's carbon has no sink in the model's main runs, so any that stays shuts the face, and limits the growth by assumption. A lack of deposition by the precursor alone, or a window's upper end, is therefore no sign that it's stable. In the other limit, if its carbon can also become graphite with no barrier, which may be too easy, the precursor alone still stops up to 650 °C in rev-vdW-DF2. Other residues, or fragments that don't reach bare C, can still shut the face, so that is no sign of stability either. Near or below the simulated amounts of O*, DFT's layers rebuild the face or react, so their saturation is unsure, and a real face may go on reacting."}, {"member": "ScCp2Cl", "note": "No temperature can be given in RPBE. With shared crowding, 648 K. The precursor's carbon has no sink in the model's main runs, so any that stays shuts the face, and limits the growth by assumption. A lack of deposition by the precursor alone, or a window's upper end, is therefore no sign that it's stable. In the other limit, if its carbon can also become graphite with no barrier, which may be too easy, the precursor alone first goes on depositing at 350 °C in rev-vdW-DF2. Only bare C atoms and chains become graphite, so any other fragments can jam the face, and delay that by over 100 K. Near or below the simulated amounts of C*, DFT's layers rebuild the face or react, so their saturation is unsure, and a real face may go on reacting.", "rev-vdW-DF2": 623.0, "r²SCAN+rVV10": 698.0, "optB88-vdW": 623.0}, {"member": "ScCp3", "note": "No temperature can be given in RPBE. With shared crowding, 648 K. As the precursor lands, a ligand already lets go of much of its hold on the metal, so its binding includes that, and its first barriers aren't those of the whole molecule. Whether a search finds such a form is partly chance, and can make similar precursors' binding differ by over 2 eV. The precursor's carbon has no sink in the model's main runs, so any that stays shuts the face, and limits the growth by assumption. A lack of deposition by the precursor alone, or a window's upper end, is therefore no sign that it's stable. In the other limit, if its carbon can also become graphite with no barrier, which may be too easy, the precursor alone first goes on depositing at 350 °C in rev-vdW-DF2. Only bare C atoms and chains become graphite, so any other fragments can jam the face, and delay that by over 100 K. Near or below the simulated amounts of C*, DFT's layers rebuild the face or react, so their saturation is unsure, and a real face may go on reacting.", "rev-vdW-DF2": 623.0, "r²SCAN+rVV10": 698.0, "optB88-vdW": 598.0}], "agreement": {"margin": 25.0, "all methods but RPBE": {"on_each_member's_sign": {"agree": 5, "disagree": 0}, "on_each_pair's_order": {"agree": 6, "disagree": 0, "too_close_to_tell": 4}}, "all methods": {"on_each_member's_sign": {"agree": 5, "disagree": 0}, "on_each_pair's_order": {"agree": 6, "disagree": 0, "too_close_to_tell": 4}}, "optB88-vdW against rev-vdW-DF2": {"on_each_member's_sign": {"agree": 5, "disagree": 0}, "on_each_pair's_order": {"agree": 6, "disagree": 0, "too_close_to_tell": 4}, "mean_difference": 20.0, "mean_absolute_difference_as_percent_of_the_mean_size": 4.2, "mean_absolute_difference_in_changes_between_members_as_percent_of_their_mean_size": 38.5}, "r²SCAN+rVV10 against rev-vdW-DF2": {"on_each_member's_sign": {"agree": 4, "disagree": 0}, "on_each_pair's_order": {"agree": 3, "disagree": 0, "too_close_to_tell": 3}, "mean_difference": 93.8, "mean_absolute_difference_as_percent_of_the_mean_size": 13.8, "mean_absolute_difference_in_changes_between_members_as_percent_of_their_mean_size": 28.0}}}, {"quantity": "the width of the film's window of self-limited growth up to 400 °C, in K (25 for each temperature in it)", "methods_and_checks": ["Our own mean-field simulations of thermal ALD on one face of the film, every 25 °C from 50 to 650 °C, with rate constants from plane-wave DFT: rev-vdW-DF2's structures and vibrations, and each functional's single points. Doses are 10 Pa of the precursor for 2 s and 100 Pa of each co-reactant for 10 s. optB88-vdW is close kin to rev-vdW-DF2, and RPBE has no dispersion, which can give a molecule a false barrier to landing. The model has only the film's own surface and buries free carbon only where a quantity says so, so it can miss the decomposition that ends a real window. It assumes that by-products never return, so that an uphill cycle can run, that a dose of Si or B limits itself, and that just one layer of a compound film can react in a cycle, and mixes freely. It also assumes that H and a co-reactant's own species don't crowd the precursor's, though in DFT's layers they do. Many windows rest on that, so a note gives rev-vdW-DF2's value with shared crowding where it differs. Each cycle has its own list of steps, whose choice can change a carbon-bearing precursor's growth hundreds of times, and decide whether there is any. A full layer can jam, since a step's products need their whole size in it, which can give a false lack of growth. Growth can be very sensitive to those sizes: making one residue 7% smaller cut one cycle's a hundredfold, and giving fragments that differ only in H their own sizes, in place of one, moved some onsets by over 200 K, in several functionals alike. Growth counts as the film's where it's near its composition, the precursor doesn't go on depositing with its residues, and no one foreign solid stays favoured, with over one atom a nm² of its foreign elements on the face, through all the doses (in unlimited growth, the precursor's) of the last cycle, or of most of the last ones where they swing. One usually is after some dose, so a real film may be impure. Growth doesn't count as self-limited where a longer dose of the precursor, or of a co-reactant with Al or Zn, was found to raise the deposit steeply, to several layers. All four functionals put every checked deposition from a halide, a carbonyl or RuO4 too far uphill, by about half of its enthalpy's mean size, so a lack of growth, or etching, may be false even where they agree. This model missed our pass mark against published processes (70% of each outcome right, and temperatures within 50 K, better than guessing their median and 75% in order). So did an earlier version, whose cases guided its changes. It ran at its own doses, on flat faces, and is fitted to no case, but wasn't built blind to any. Growth counted, self-limited or not, at any temperature that the paper tried, unless one foreign solid stayed favoured. The figures are rev-vdW-DF2's. Its new cases are too few for a pass. Of 6 processes that grew the metal, it grew it in 3, but all of those are just old cases with one more dose. In 6 that grew an oxide or a nitride, it grew no metal, but nothing else either. For 7 precursors, its temperatures of decomposition were a mean 219 K from the published ones (42% of the absolute temperature; +162 K with its sign), or 120 K (23%; +40 K) if their carbon can become graphite, against 85 K for guessing their median. Many of the published ones are only upper bounds, and one is disputed. On the old cases, which are no test of the changes, it grew the metal in 19 of the 24 that did (RPBE in 4, and rev-vdW-DF2 in 2 if every adsorbate crowds every other), and wrongly in 3 of the 11 that didn't. It was off by 78 K (16%; +58 K) in 18 lowest reported temperatures of growth, against 47 K for guessing, and by 267 K (50%; +255 K) in 8 of decomposition, or 126 K (24%; +37 K) with graphite, against 86 K. Temperatures outside 50 to 650 °C count as those ends, and without graphite 9 of the 15 precursors didn't decompose below 650 °C. Most of the processes that grew the metal burn the ligands of Ru, Rh or Ir, and none confirms the model's growth from a chloride, or of a silicide or an aluminide. The model also missed our pass mark on published processes for Co, Cu, Ni, Pt, W and four nitrides, with no silicide or aluminide among them. They were listed beforehand, but the model was then changed after runs on closely related cycles, and a few weren't calculated. In rev-vdW-DF2 it grew the metal in 13 of 15 that did (7 if every adsorbate crowds every other, and 4 in RPBE), though two of those were only a Cu precursor's own decomposition. The count stayed at 13 until more of nitrogen's steps were added, which made it 14, but that came after these results had been seen, so the gain is no test. It grew the metal in just 2 of 12 more that had been set aside as poorer tests. It grew a conducting nitride in 2 of 10 that did, and only from 450 °C. Of 28 that gave an oxide, another nitride or nothing, it wrongly grew the conductor in 11 (4 with that crowding), and nothing in 14. With O₂ or O₃ as the only co-reactant, all 12 processes of Co, Cu, Ni and W really gave oxides, but it gave the metal in 7. It was off by a mean 122 K (23% of the absolute temperature; +89 K with its sign) in 11 lowest reported temperatures of growth, most of all on the nitrides, against 79 K for guessing their median. In 11 temperatures of decomposition, many only bounds and none on Cu or Ni, it was off by 264 K (51%; +264 K), or 135 K (26%; +84 K) with graphite, against 66 K. Those figures count as 650 °C the 2 that didn't grow below that, and the 7 that didn't decompose (1 with graphite)."], "members": [{"member": "Sc(Me-amd)3", "note": "As the precursor lands, a ligand already lets go of much of its hold on the metal, so its binding includes that, and its first barriers aren't those of the whole molecule. Whether a search finds such a form is partly chance, and can make similar precursors' binding differ by over 2 eV. The precursor's carbon has no sink in the model's main runs, so any that stays shuts the face, and limits the growth by assumption. A lack of deposition by the precursor alone, or a window's upper end, is therefore no sign that it's stable. In the other limit, if its carbon can also become graphite with no barrier, which may be too easy, the precursor alone first goes on depositing at 625 °C in rev-vdW-DF2. Only bare C atoms and chains become graphite, so any other fragments can jam the face, and delay that by over 100 K. Up to 400 °C the film is etched as ScCl3 in only some functionals (175 to 400 °C in RPBE), so that may be their error. At 175 °C that gas's vapour pressure is about 1e-10 Pa in rev-vdW-DF2, 1e-13 Pa in r²SCAN+rVV10, 1e-13 Pa in optB88-vdW and 1e3 Pa in RPBE. Near or below the simulated amounts of N*, DFT's layers rebuild the face or react, so their saturation is unsure, and a real face may go on reacting.", "rev-vdW-DF2": 0.0, "r²SCAN+rVV10": 0.0, "optB88-vdW": 0.0, "RPBE": 0.0}, {"member": "Sc(Me-amd)Cp2", "note": "The precursor's carbon has no sink in the model's main runs, so any that stays shuts the face, and limits the growth by assumption. A lack of deposition by the precursor alone, or a window's upper end, is therefore no sign that it's stable. In the other limit, if its carbon can also become graphite with no barrier, which may be too easy, the precursor alone first goes on depositing at 575 °C in rev-vdW-DF2. Only bare C atoms and chains become graphite, so any other fragments can jam the face, and delay that by over 100 K. Up to 400 °C the film is etched as ScCl3 in only some functionals (200 to 400 °C in RPBE), so that may be their error. At 200 °C that gas's vapour pressure is about 1e-9 Pa in rev-vdW-DF2, 1e-12 Pa in r²SCAN+rVV10, 1e-11 Pa in optB88-vdW and 1e4 Pa in RPBE. Near or below the simulated amounts of N*, DFT's layers rebuild the face or react, so their saturation is unsure, and a real face may go on reacting.", "rev-vdW-DF2": 0.0, "r²SCAN+rVV10": 0.0, "optB88-vdW": 0.0, "RPBE": 0.0}, {"member": "Sc(MeCp)3", "note": "Any metal from the precursor by itself grows at this compound face's rates, though it would soon cover the face, so such growth may be false. As the precursor lands, a ligand already lets go of much of its hold on the metal, so its binding includes that, and its first barriers aren't those of the whole molecule. Whether a search finds such a form is partly chance, and can make similar precursors' binding differ by over 2 eV. The precursor's carbon has no sink in the model's main runs, so any that stays shuts the face, and limits the growth by assumption. A lack of deposition by the precursor alone, or a window's upper end, is therefore no sign that it's stable. In the other limit, if its carbon can also become graphite with no barrier, which may be too easy, the precursor alone first goes on depositing at 375 °C in rev-vdW-DF2. Only bare C atoms and chains become graphite, so any other fragments can jam the face, and delay that by over 100 K. ScCl3 leaves as fast as its vapour pressure in the model allows at 325 °C in optB88-vdW. That rate is an upper bound, and the pressure can be several powers of ten off, so any etching, onset or end of growth there is unsure. Up to 400 °C the film is etched as ScCl3 in only some functionals (250 to 275 °C in RPBE), so that may be their error. At 250 °C that gas's vapour pressure is about 1e-7 Pa in rev-vdW-DF2, 1e-9 Pa in r²SCAN+rVV10, 1e-9 Pa in optB88-vdW and 1e5 Pa in RPBE.", "rev-vdW-DF2": 0.0, "r²SCAN+rVV10": 0.0, "optB88-vdW": 0.0, "RPBE": 0.0}, {"member": "Sc(N(CH3)2)3", "note": "Any metal from the precursor by itself grows at this compound face's rates, though it would soon cover the face, so such growth may be false. The precursor's carbon has no sink in the model's main runs, so any that stays shuts the face, and limits the growth by assumption. A lack of deposition by the precursor alone, or a window's upper end, is therefore no sign that it's stable. In the other limit, if its carbon can also become graphite with no barrier, which may be too easy, the precursor alone first goes on depositing at 550 °C in rev-vdW-DF2. Only bare C atoms and chains become graphite, so any other fragments can jam the face, and delay that by over 100 K. Up to 400 °C the film is etched as ScCl3 in only some functionals (175 to 400 °C in RPBE), so that may be their error. At 175 °C that gas's vapour pressure is about 1e-10 Pa in rev-vdW-DF2, 1e-13 Pa in r²SCAN+rVV10, 1e-13 Pa in optB88-vdW and 1e3 Pa in RPBE. Near or below the simulated amounts of N*, DFT's layers rebuild the face or react, so their saturation is unsure, and a real face may go on reacting.", "rev-vdW-DF2": 0.0, "r²SCAN+rVV10": 0.0, "optB88-vdW": 0.0, "RPBE": 0.0}, {"member": "Sc(acac)3", "note": "The precursor's carbon has no sink in the model's main runs, so any that stays shuts the face, and limits the growth by assumption. A lack of deposition by the precursor alone, or a window's upper end, is therefore no sign that it's stable. In the other limit, if its carbon can also become graphite with no barrier, which may be too easy, the precursor alone still stops up to 650 °C in rev-vdW-DF2. Other residues, or fragments that don't reach bare C, can still shut the face, so that is no sign of stability either. ScCl3 leaves as fast as its vapour pressure in the model allows at 325 °C in optB88-vdW. That rate is an upper bound, and the pressure can be several powers of ten off, so any etching, onset or end of growth there is unsure. Up to 400 °C the film is etched as ScCl3 in only some functionals (325 to 400 °C in optB88-vdW; 200 to 400 °C in RPBE), so that may be their error. At 200 °C that gas's vapour pressure is about 1e-9 Pa in rev-vdW-DF2, 1e-12 Pa in r²SCAN+rVV10, 1e-11 Pa in optB88-vdW and 1e4 Pa in RPBE. Near or below the simulated amounts of O*, DFT's layers rebuild the face or react, so their saturation is unsure, and a real face may go on reacting.", "rev-vdW-DF2": 0.0, "r²SCAN+rVV10": 0.0, "optB88-vdW": 0.0, "RPBE": 0.0}, {"member": "ScBr3", "note": "In rev-vdW-DF2 ScBr3's dose is over 10,000 times its vapour pressure at 50 to 325 °C, so it would probably just condense there. The model doesn't let it, so any growth there may be false. Up to 400 °C the film is etched as ScCl3 in only some functionals (200 to 400 °C in RPBE), so that may be their error. At 200 °C that gas's vapour pressure is about 1e-9 Pa in rev-vdW-DF2, 1e-12 Pa in r²SCAN+rVV10, 1e-11 Pa in optB88-vdW and 1e4 Pa in RPBE. Near or below the simulated amounts of C*, DFT's layers rebuild the face or react, so their saturation is unsure, and a real face may go on reacting.", "rev-vdW-DF2": 0.0, "r²SCAN+rVV10": 0.0, "optB88-vdW": 0.0, "RPBE": 0.0}, {"member": "ScCl3", "note": "In rev-vdW-DF2 ScCl3's dose is over 10,000 times its vapour pressure at 50 to 350 °C, so it would probably just condense there. The model doesn't let it, so any growth there may be false. Growth counts as self-limited at 450 to 525 °C in rev-vdW-DF2, but may not be saturated, since at up to 100 K less the deposit rises steeply with a longer dose. Near or below the simulated amounts of C*, DFT's layers rebuild the face or react, so their saturation is unsure, and a real face may go on reacting.", "rev-vdW-DF2": 0.0, "r²SCAN+rVV10": 0.0, "optB88-vdW": 0.0, "RPBE": 0.0}, {"member": "ScCp2Cl", "note": "The precursor's carbon has no sink in the model's main runs, so any that stays shuts the face, and limits the growth by assumption. A lack of deposition by the precursor alone, or a window's upper end, is therefore no sign that it's stable. In the other limit, if its carbon can also become graphite with no barrier, which may be too easy, the precursor alone first goes on depositing at 350 °C in rev-vdW-DF2. Only bare C atoms and chains become graphite, so any other fragments can jam the face, and delay that by over 100 K. Up to 400 °C the film is etched as ScCl3 in only some functionals (200 to 400 °C in RPBE), so that may be their error. At 200 °C that gas's vapour pressure is about 1e-9 Pa in rev-vdW-DF2, 1e-12 Pa in r²SCAN+rVV10, 1e-11 Pa in optB88-vdW and 1e4 Pa in RPBE. Near or below the simulated amounts of C*, DFT's layers rebuild the face or react, so their saturation is unsure, and a real face may go on reacting.", "rev-vdW-DF2": 0.0, "r²SCAN+rVV10": 0.0, "optB88-vdW": 0.0, "RPBE": 0.0}, {"member": "ScCp3", "note": "As the precursor lands, a ligand already lets go of much of its hold on the metal, so its binding includes that, and its first barriers aren't those of the whole molecule. Whether a search finds such a form is partly chance, and can make similar precursors' binding differ by over 2 eV. The precursor's carbon has no sink in the model's main runs, so any that stays shuts the face, and limits the growth by assumption. A lack of deposition by the precursor alone, or a window's upper end, is therefore no sign that it's stable. In the other limit, if its carbon can also become graphite with no barrier, which may be too easy, the precursor alone first goes on depositing at 350 °C in rev-vdW-DF2. Only bare C atoms and chains become graphite, so any other fragments can jam the face, and delay that by over 100 K. Up to 400 °C the film is etched as ScCl3 in only some functionals (200 to 400 °C in RPBE), so that may be their error. At 200 °C that gas's vapour pressure is about 1e-9 Pa in rev-vdW-DF2, 1e-12 Pa in r²SCAN+rVV10, 1e-11 Pa in optB88-vdW and 1e4 Pa in RPBE. Near or below the simulated amounts of C*, DFT's layers rebuild the face or react, so their saturation is unsure, and a real face may go on reacting.", "rev-vdW-DF2": 0.0, "r²SCAN+rVV10": 0.0, "optB88-vdW": 0.0, "RPBE": 0.0}, {"member": "ScI3", "note": "In rev-vdW-DF2 ScI3's dose is over 10,000 times its vapour pressure at 50 to 325 °C, so it would probably just condense there. The model doesn't let it, so any growth there may be false. At 175 °C in rev-vdW-DF2, where no growth is given, Sc starts to deposit within 200 more cycles, though perhaps not as the pure film. A functional was run so long at one temperature at most, so growth may start late at others too. Up to 400 °C the film is etched as ScCl3 in only some functionals (200 to 400 °C in RPBE), so that may be their error. At 200 °C that gas's vapour pressure is about 1e-9 Pa in rev-vdW-DF2, 1e-12 Pa in r²SCAN+rVV10, 1e-11 Pa in optB88-vdW and 1e4 Pa in RPBE. Near or below the simulated amounts of C*, DFT's layers rebuild the face or react, so their saturation is unsure, and a real face may go on reacting.", "rev-vdW-DF2": 0.0, "r²SCAN+rVV10": 0.0, "optB88-vdW": 0.0, "RPBE": 0.0}], "agreement": {"margin": 25.0, "all methods but RPBE": {"on_each_member's_sign": {"agree": 0, "disagree": 0, "too_close_to_tell": 10}, "on_each_pair's_order": {"agree": 0, "disagree": 0, "too_close_to_tell": 45}}, "all methods": {"on_each_member's_sign": {"agree": 0, "disagree": 0, "too_close_to_tell": 10}, "on_each_pair's_order": {"agree": 0, "disagree": 0, "too_close_to_tell": 45}}, "r²SCAN+rVV10 against rev-vdW-DF2": {"on_each_member's_sign": {"agree": 0, "disagree": 0, "too_close_to_tell": 10}, "on_each_pair's_order": {"agree": 0, "disagree": 0, "too_close_to_tell": 45}, "mean_difference": 0.0, "mean_absolute_difference_as_percent_of_the_mean_size": null, "mean_absolute_difference_in_changes_between_members_as_percent_of_their_mean_size": null}, "optB88-vdW against rev-vdW-DF2": {"on_each_member's_sign": {"agree": 0, "disagree": 0, "too_close_to_tell": 10}, "on_each_pair's_order": {"agree": 0, "disagree": 0, "too_close_to_tell": 45}, "mean_difference": 0.0, "mean_absolute_difference_as_percent_of_the_mean_size": null, "mean_absolute_difference_in_changes_between_members_as_percent_of_their_mean_size": null}, "RPBE against rev-vdW-DF2": {"on_each_member's_sign": {"agree": 0, "disagree": 0, "too_close_to_tell": 10}, "on_each_pair's_order": {"agree": 0, "disagree": 0, "too_close_to_tell": 45}, "mean_difference": 0.0, "mean_absolute_difference_as_percent_of_the_mean_size": null, "mean_absolute_difference_in_changes_between_members_as_percent_of_their_mean_size": null}}}]}